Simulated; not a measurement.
{"series": "Reactions with PH3 in the gas: protolysis, by its H–PH2, at a precursor's F", "what_changes": "the precursor, which may be a fragment of one or the product of its earlier exchanges, and may never have been made", "about": "These values are gathered from the members' own records, and the series may have further members that aren't given here. A pair of members is compared in the methods that have both. The methods disagree on it if two put it in opposite orders, each by more than any stated margin, and it's otherwise too close to tell if one is within that margin. Signs are counted likewise. A percentage is null where the mean size is within the margin. Agreement between methods doesn't show that they're right.", "quantities": [{"quantity": "the reaction's enthalpy at 298 K, in kJ/mol", "methods_and_checks": ["Single points in def2-TZVPD in PySCF, on ωB97X-D3(BJ) structures (or in a few cases ωB97X-V's) that the learned potential OrbMol-v2 proposed, with harmonic thermal terms. Each is one reaction of free molecules in the gas, which was listed by rule, and the pair may react faster in another way. Against measurements on small molecules, ωB97M-V missed three of our five marks. Its reaction enthalpies are off by 7 kJ/mol on average (8%) in 27 cases with no transition metal, which passed, and by 20 (24%) in 14 with one, which missed. Its 16 rates of abstraction are off threefold on average, which passed. Its 12 other rates are off twentyfold, and their changes between like cases by 106%, which missed. The worst are its only two of transition metals: Ti(NMe2)4 with NH3 is ten million times too slow, for no known reason, and Fe(CO)4 with H2, which changes spin, 20,000 times too fast. Its 20 activation energies are off by 7 kJ/mol (42%), which missed. In that order CCSD(T), which lacks that Ti case, is off by 6%, 16%, elevenfold, eightfold and 21%. Four more cases have no calculated rate. Nearly all the rates are of silanes and germanes, and none is of Mo, W, Ru, Rh or Ir, nor of an exchange between centres, a silylation, an addition to an oxo or a transfer of O."], "members": [{"member": "AlF3 + PH3 → Al(PH2)F2 + HF", "ωB97M-V": 123.3, "PW6B95-D3(BJ)": 119.8, "PBE0-D3(BJ)": 109.3, "r²SCAN-D4": 123.6}, {"member": "GaF3 + PH3 → Ga(PH2)F2 + HF", "ωB97M-V": 9.5, "PW6B95-D3(BJ)": 6.3, "PBE0-D3(BJ)": -0.3, "r²SCAN-D4": 9.9}, {"member": "HfF4 + PH3 → Hf(PH2)F3 + HF", "ωB97M-V": 167.2, "PW6B95-D3(BJ)": 163.0, "PBE0-D3(BJ)": 155.0, "r²SCAN-D4": 167.7}, {"member": "InF3 + PH3 → In(PH2)F2 + HF", "ωB97M-V": -33.0, "PW6B95-D3(BJ)": -38.6, "PBE0-D3(BJ)": -44.4, "r²SCAN-D4": -32.8}, {"member": "IrF6 + PH3 → Ir(PH2)F5 + HF (IrF6 as a quartet)", "note": "Its own record has doubts.", "ωB97M-V": -90.3, "PW6B95-D3(BJ)": -82.9, "PBE0-D3(BJ)": -80.3, "r²SCAN-D4": -37.2}, {"member": "MoF6 + PH3 → Mo(PH2)F5 + HF", "ωB97M-V": 82.8, "PW6B95-D3(BJ)": 73.6, "PBE0-D3(BJ)": 75.3, "r²SCAN-D4": 101.0}, {"member": "NbF5 + PH3 → Nb(PH2)F4 + HF", "ωB97M-V": 121.0, "PW6B95-D3(BJ)": 112.7, "PBE0-D3(BJ)": 108.2, "r²SCAN-D4": 123.9}, {"member": "SiF4 + PH3 → PH2SiF3 + HF", "ωB97M-V": 129.3, "PW6B95-D3(BJ)": 126.7, "PBE0-D3(BJ)": 115.9, "r²SCAN-D4": 130.7}, {"member": "TaF5 + PH3 → Ta(PH2)F4 + HF", "ωB97M-V": 133.2, "PW6B95-D3(BJ)": 126.0, "PBE0-D3(BJ)": 119.8, "r²SCAN-D4": 134.2}, {"member": "TiF4 + PH3 → Ti(PH2)F3 + HF", "ωB97M-V": 149.1, "PW6B95-D3(BJ)": 143.6, "PBE0-D3(BJ)": 139.3, "r²SCAN-D4": 152.5}, {"member": "WF6 + PH3 → W(PH2)F5 + HF", "ωB97M-V": 144.8, "PW6B95-D3(BJ)": 132.4, "PBE0-D3(BJ)": 128.8, "r²SCAN-D4": 145.0}, {"member": "WOF4 + PH3 → WO(PH2)F3 + HF", "ωB97M-V": 104.7, "PW6B95-D3(BJ)": 99.5, "PBE0-D3(BJ)": 93.7, "r²SCAN-D4": 111.4}], "agreement": {"margin": 4.0, "all methods": {"on_each_member's_sign": {"agree": 11, "disagree": 0, "too_close_to_tell": 1}, "on_each_pair's_order": {"agree": 64, "disagree": 0, "too_close_to_tell": 2}}, "PW6B95-D3(BJ) against ωB97M-V": {"on_each_member's_sign": {"agree": 12, "disagree": 0}, "on_each_pair's_order": {"agree": 64, "disagree": 0, "too_close_to_tell": 2}, "mean_difference": -4.96, "mean_absolute_difference_as_percent_of_the_mean_size": 5.8, "mean_absolute_difference_in_changes_between_members_as_percent_of_their_mean_size": 5.8}, "PBE0-D3(BJ) against ωB97M-V": {"on_each_member's_sign": {"agree": 11, "disagree": 0, "too_close_to_tell": 1}, "on_each_pair's_order": {"agree": 64, "disagree": 0, "too_close_to_tell": 2}, "mean_difference": -10.1, "mean_absolute_difference_as_percent_of_the_mean_size": 11.0, "mean_absolute_difference_in_changes_between_members_as_percent_of_their_mean_size": 6.9}, "r²SCAN-D4 against ωB97M-V": {"on_each_member's_sign": {"agree": 12, "disagree": 0}, "on_each_pair's_order": {"agree": 64, "disagree": 0, "too_close_to_tell": 2}, "mean_difference": 7.36, "mean_absolute_difference_as_percent_of_the_mean_size": 6.9, "mean_absolute_difference_in_changes_between_members_as_percent_of_their_mean_size": 14.1}}}, {"quantity": "the enthalpy of the fastest path's highest saddle over the free reactants at 298 K, in kJ/mol", "methods_and_checks": ["Single points in def2-TZVPD in PySCF, on ωB97X-D3(BJ) structures (or in a few cases ωB97X-V's) that the learned potential OrbMol-v2 proposed, with harmonic thermal terms. Each is one reaction of free molecules in the gas, which was listed by rule, and the pair may react faster in another way. Against measurements on small molecules, ωB97M-V missed three of our five marks. Its reaction enthalpies are off by 7 kJ/mol on average (8%) in 27 cases with no transition metal, which passed, and by 20 (24%) in 14 with one, which missed. Its 16 rates of abstraction are off threefold on average, which passed. Its 12 other rates are off twentyfold, and their changes between like cases by 106%, which missed. The worst are its only two of transition metals: Ti(NMe2)4 with NH3 is ten million times too slow, for no known reason, and Fe(CO)4 with H2, which changes spin, 20,000 times too fast. Its 20 activation energies are off by 7 kJ/mol (42%), which missed. In that order CCSD(T), which lacks that Ti case, is off by 6%, 16%, elevenfold, eightfold and 21%. Four more cases have no calculated rate. Nearly all the rates are of silanes and germanes, and none is of Mo, W, Ru, Rh or Ir, nor of an exchange between centres, a silylation, an addition to an oxo or a transfer of O."], "members": [{"member": "AlF3 + PH3 → Al(PH2)F2 + HF", "ωB97M-V": 90.1, "PW6B95-D3(BJ)": 85.1, "PBE0-D3(BJ)": 68.7, "r²SCAN-D4": 70.7}, {"member": "GaF3 + PH3 → Ga(PH2)F2 + HF", "ωB97M-V": 37.4, "PW6B95-D3(BJ)": 34.2, "PBE0-D3(BJ)": 18.7, "r²SCAN-D4": 14.5}, {"member": "HfF4 + PH3 → Hf(PH2)F3 + HF", "ωB97M-V": 137.6, "PW6B95-D3(BJ)": 137.0, "PBE0-D3(BJ)": 124.4, "r²SCAN-D4": 123.2}, {"member": "InF3 + PH3 → In(PH2)F2 + HF", "ωB97M-V": 9.0, "PW6B95-D3(BJ)": 5.6, "PBE0-D3(BJ)": -8.9, "r²SCAN-D4": -11.3}, {"member": "MoF6 + PH3 → Mo(PH2)F5 + HF", "ωB97M-V": 129.2, "PW6B95-D3(BJ)": 120.3, "PBE0-D3(BJ)": 116.7, "r²SCAN-D4": 120.7}, {"member": "NbF5 + PH3 → Nb(PH2)F4 + HF", "ωB97M-V": 119.2, "PW6B95-D3(BJ)": 115.9, "PBE0-D3(BJ)": 104.3, "r²SCAN-D4": 105.0}, {"member": "SiF4 + PH3 → PH2SiF3 + HF", "ωB97M-V": 236.0, "PW6B95-D3(BJ)": 228.6, "PBE0-D3(BJ)": 214.1, "r²SCAN-D4": 215.0}, {"member": "TaF5 + PH3 → Ta(PH2)F4 + HF", "ωB97M-V": 116.7, "PW6B95-D3(BJ)": 115.5, "PBE0-D3(BJ)": 103.0, "r²SCAN-D4": 104.4}, {"member": "TiF4 + PH3 → Ti(PH2)F3 + HF", "ωB97M-V": 164.6, "PW6B95-D3(BJ)": 157.9, "PBE0-D3(BJ)": 146.5, "r²SCAN-D4": 140.5}, {"member": "WF6 + PH3 → W(PH2)F5 + HF", "ωB97M-V": 170.3, "PW6B95-D3(BJ)": 161.3, "PBE0-D3(BJ)": 153.3, "r²SCAN-D4": 153.6}, {"member": "WOF4 + PH3 → WO(PH2)F3 + HF", "ωB97M-V": 114.9, "PW6B95-D3(BJ)": 111.9, "PBE0-D3(BJ)": 100.4, "r²SCAN-D4": 103.2}], "agreement": {"margin": 4.0, "all methods": {"on_each_member's_sign": {"agree": 10, "disagree": 1}, "on_each_pair's_order": {"agree": 50, "disagree": 0, "too_close_to_tell": 5}}, "PW6B95-D3(BJ) against ωB97M-V": {"on_each_member's_sign": {"agree": 11, "disagree": 0}, "on_each_pair's_order": {"agree": 51, "disagree": 0, "too_close_to_tell": 4}, "mean_difference": -4.7, "mean_absolute_difference_as_percent_of_the_mean_size": 3.9, "mean_absolute_difference_in_changes_between_members_as_percent_of_their_mean_size": 4.9}, "PBE0-D3(BJ) against ωB97M-V": {"on_each_member's_sign": {"agree": 10, "disagree": 1}, "on_each_pair's_order": {"agree": 52, "disagree": 0, "too_close_to_tell": 3}, "mean_difference": -16.7, "mean_absolute_difference_as_percent_of_the_mean_size": 13.9, "mean_absolute_difference_in_changes_between_members_as_percent_of_their_mean_size": 5.4}, "r²SCAN-D4 against ωB97M-V": {"on_each_member's_sign": {"agree": 10, "disagree": 1}, "on_each_pair's_order": {"agree": 51, "disagree": 0, "too_close_to_tell": 4}, "mean_difference": -16.9, "mean_absolute_difference_as_percent_of_the_mean_size": 14.0, "mean_absolute_difference_in_changes_between_members_as_percent_of_their_mean_size": 8.5}}}]}